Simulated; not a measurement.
{"series": "Wet etching by HF with H₃O⁺, with 3 further water molecules: SiH₂(OH) bound to a dopant", "what_changes": "the group that leaves", "about": "These values are gathered from the members' own records, and the series may have further members that aren't given here. A pair of members is compared in the methods that have both. The methods disagree on it if two put it in opposite orders, each by more than any stated margin, and it's otherwise too close to tell if one is within that margin. Signs are counted likewise. A percentage is null where the mean size is within the margin. Agreement between methods doesn't show that they're right.", "quantities": [{"quantity": "the free-energy barrier at 25 °C, in kJ/mol, as the largest rise from the separate reactants, their complex or an intermediate", "methods_and_checks": ["Each cluster is a free molecule, whose name gives the bond that breaks after a dash, or as atoms 1 and 2 of its SMILES, and one step's rate isn't a film's etch rate. The functionals' values are def2-TZVPD single points by PySCF 2.15.1, in SMD water unless another continuum is named, on B3LYP-D4's structures, which a learned potential proposed, and with B3LYP-D4's vibrations. Any CCSD(T) is Psi4 1.11's DLPNO, with MP2's correction to the basis limit and ωB97M-V's solvation. The separate reactants are the cluster alone, and the etchant with its waters, each at 1 mol/L but for water, which is pure. Every method's barrier is along the path whose top is the lowest found by ωB97M-V, though it may start from a minimum beside that path, and every method's highest free energy is on that same path, which needn't be the lowest by the other methods. These calculations missed their check against measurements. ωB97M-V's barriers are 13 kJ/mol (17%) off on average for molecules in water, and order 49 of 53 clearly different pairs rightly, but its differences are about as far off as the measured ones are large. Against films' etch rates it's 27 kJ/mol (30%) off for Si, Ge and their compounds, and 44 (54%) too low for metals' oxides. It orders only 24 of 35 clear pairs of films rightly, and wrongly makes nitride faster than silica in dilute HF, and Ge slower than Si in H₂O₂.", "The etchant's parts start together, and the cost of bringing them together from a dilute bath is left out."], "members": [{"member": "SiH₂(OH)–SiH₃", "note": "Associative. Its zero leaves out the coming together of HF and H₃O⁺ from a dilute bath, whose free energy is +21 kJ/mol by ωB97M-V at 1 mol/L, from three waters round each.", "ωB97M-V": 105.4, "PBE0-D3(BJ)": 106.1, "r²SCAN-D4": 102.4, "LC-ωPBE-D3(BJ)": 119.7, "CCSD(T)": 115.2, "ωB97M-V in C-PCM": 121.3}, {"member": "SiH₂(OH)–BH₃⁻", "note": "Direct. Its zero leaves out the coming together of HF and H₃O⁺ from a dilute bath, whose free energy is +21 kJ/mol by ωB97M-V at 1 mol/L, from three waters round each.", "ωB97M-V": 65.2, "PBE0-D3(BJ)": 57.5, "r²SCAN-D4": 49.8, "LC-ωPBE-D3(BJ)": 64.2, "CCSD(T)": 65.1, "ωB97M-V in C-PCM": 61.4}, {"member": "SiH₂(OH)–PH₂", "note": "Associative. Its zero leaves out the coming together of HF and H₃O⁺ from a dilute bath, whose free energy is +21 kJ/mol by ωB97M-V at 1 mol/L, from three waters round each.", "ωB97M-V": 52.4, "PBE0-D3(BJ)": 51.0, "r²SCAN-D4": 50.5, "LC-ωPBE-D3(BJ)": 50.8, "CCSD(T)": 60.1, "ωB97M-V in C-PCM": 56.0}, {"member": "SiH₂(OH)–AsH₂", "note": "Associative. Its zero leaves out the coming together of HF and H₃O⁺ from a dilute bath, whose free energy is +21 kJ/mol by ωB97M-V at 1 mol/L, from three waters round each.", "ωB97M-V": 53.1, "PBE0-D3(BJ)": 52.5, "r²SCAN-D4": 52.6, "LC-ωPBE-D3(BJ)": 51.3, "ωB97M-V in C-PCM": 60.1}, {"member": "SiH₂(OH)–SbH₂", "note": "Associative. Its zero leaves out the coming together of HF and H₃O⁺ from a dilute bath, whose free energy is +21 kJ/mol by ωB97M-V at 1 mol/L, from three waters round each.", "ωB97M-V": 71.2, "PBE0-D3(BJ)": 79.4, "r²SCAN-D4": 78.3, "LC-ωPBE-D3(BJ)": 85.6, "ωB97M-V in C-PCM": 86.6}], "agreement": {"margin": 4.0, "all methods": {"on_each_member's_sign": {"agree": 5, "disagree": 0}, "on_each_pair's_order": {"agree": 7, "disagree": 0, "too_close_to_tell": 3}}, "PBE0-D3(BJ) against ωB97M-V": {"on_each_member's_sign": {"agree": 5, "disagree": 0}, "on_each_pair's_order": {"agree": 9, "disagree": 0, "too_close_to_tell": 1}, "mean_difference": -0.16, "mean_absolute_difference_as_percent_of_the_mean_size": 5.4, "mean_absolute_difference_in_changes_between_members_as_percent_of_their_mean_size": 27.3}, "r²SCAN-D4 against ωB97M-V": {"on_each_member's_sign": {"agree": 5, "disagree": 0}, "on_each_pair's_order": {"agree": 7, "disagree": 0, "too_close_to_tell": 3}, "mean_difference": -2.74, "mean_absolute_difference_as_percent_of_the_mean_size": 8.0, "mean_absolute_difference_in_changes_between_members_as_percent_of_their_mean_size": 38.3}, "LC-ωPBE-D3(BJ) against ωB97M-V": {"on_each_member's_sign": {"agree": 5, "disagree": 0}, "on_each_pair's_order": {"agree": 9, "disagree": 0, "too_close_to_tell": 1}, "mean_difference": 4.86, "mean_absolute_difference_as_percent_of_the_mean_size": 9.5, "mean_absolute_difference_in_changes_between_members_as_percent_of_their_mean_size": 38.9}, "ωB97M-V in C-PCM against ωB97M-V": {"on_each_member's_sign": {"agree": 5, "disagree": 0}, "on_each_pair's_order": {"agree": 8, "disagree": 0, "too_close_to_tell": 2}, "mean_difference": 7.62, "mean_absolute_difference_as_percent_of_the_mean_size": 13.2, "mean_absolute_difference_in_changes_between_members_as_percent_of_their_mean_size": 41.3}, "CCSD(T) against ωB97M-V": {"on_each_member's_sign": {"agree": 3, "disagree": 0}, "on_each_pair's_order": {"agree": 3, "disagree": 0}, "mean_difference": 5.8, "mean_absolute_difference_as_percent_of_the_mean_size": 7.9, "mean_absolute_difference_in_changes_between_members_as_percent_of_their_mean_size": 18.7}}}, {"quantity": "the path's highest free energy above the separate reactants at 25 °C, in kJ/mol", "methods_and_checks": ["Each cluster is a free molecule, whose name gives the bond that breaks after a dash, or as atoms 1 and 2 of its SMILES, and one step's rate isn't a film's etch rate. The functionals' values are def2-TZVPD single points by PySCF 2.15.1, in SMD water unless another continuum is named, on B3LYP-D4's structures, which a learned potential proposed, and with B3LYP-D4's vibrations. Any CCSD(T) is Psi4 1.11's DLPNO, with MP2's correction to the basis limit and ωB97M-V's solvation. The separate reactants are the cluster alone, and the etchant with its waters, each at 1 mol/L but for water, which is pure. Every method's barrier is along the path whose top is the lowest found by ωB97M-V, though it may start from a minimum beside that path, and every method's highest free energy is on that same path, which needn't be the lowest by the other methods. These calculations missed their check against measurements. ωB97M-V's barriers are 13 kJ/mol (17%) off on average for molecules in water, and order 49 of 53 clearly different pairs rightly, but its differences are about as far off as the measured ones are large. Against films' etch rates it's 27 kJ/mol (30%) off for Si, Ge and their compounds, and 44 (54%) too low for metals' oxides. It orders only 24 of 35 clear pairs of films rightly, and wrongly makes nitride faster than silica in dilute HF, and Ge slower than Si in H₂O₂.", "The etchant's parts start together, and the cost of bringing them together from a dilute bath is left out."], "members": [{"member": "SiH₂(OH)–SiH₃", "ωB97M-V": 105.4, "PBE0-D3(BJ)": 106.1, "r²SCAN-D4": 102.4, "LC-ωPBE-D3(BJ)": 119.7, "CCSD(T)": 115.2, "ωB97M-V in C-PCM": 121.3}, {"member": "SiH₂(OH)–BH₃⁻", "ωB97M-V": 65.2, "PBE0-D3(BJ)": 57.5, "r²SCAN-D4": 49.8, "LC-ωPBE-D3(BJ)": 64.2, "CCSD(T)": 65.1, "ωB97M-V in C-PCM": 51.2}, {"member": "SiH₂(OH)–PH₂", "ωB97M-V": 52.4, "PBE0-D3(BJ)": 51.0, "r²SCAN-D4": 50.5, "LC-ωPBE-D3(BJ)": 50.8, "CCSD(T)": 60.1, "ωB97M-V in C-PCM": 56.0}, {"member": "SiH₂(OH)–AsH₂", "ωB97M-V": 53.1, "PBE0-D3(BJ)": 52.5, "r²SCAN-D4": 52.6, "LC-ωPBE-D3(BJ)": 51.3, "ωB97M-V in C-PCM": 60.1}, {"member": "SiH₂(OH)–SbH₂", "ωB97M-V": 71.2, "PBE0-D3(BJ)": 79.4, "r²SCAN-D4": 78.3, "LC-ωPBE-D3(BJ)": 85.6, "ωB97M-V in C-PCM": 86.6}], "agreement": {"margin": 4.0, "all methods": {"on_each_member's_sign": {"agree": 5, "disagree": 0}, "on_each_pair's_order": {"agree": 7, "disagree": 2, "too_close_to_tell": 1}}, "PBE0-D3(BJ) against ωB97M-V": {"on_each_member's_sign": {"agree": 5, "disagree": 0}, "on_each_pair's_order": {"agree": 9, "disagree": 0, "too_close_to_tell": 1}, "mean_difference": -0.16, "mean_absolute_difference_as_percent_of_the_mean_size": 5.4, "mean_absolute_difference_in_changes_between_members_as_percent_of_their_mean_size": 27.3}, "r²SCAN-D4 against ωB97M-V": {"on_each_member's_sign": {"agree": 5, "disagree": 0}, "on_each_pair's_order": {"agree": 7, "disagree": 0, "too_close_to_tell": 3}, "mean_difference": -2.74, "mean_absolute_difference_as_percent_of_the_mean_size": 8.0, "mean_absolute_difference_in_changes_between_members_as_percent_of_their_mean_size": 38.3}, "LC-ωPBE-D3(BJ) against ωB97M-V": {"on_each_member's_sign": {"agree": 5, "disagree": 0}, "on_each_pair's_order": {"agree": 9, "disagree": 0, "too_close_to_tell": 1}, "mean_difference": 4.86, "mean_absolute_difference_as_percent_of_the_mean_size": 9.5, "mean_absolute_difference_in_changes_between_members_as_percent_of_their_mean_size": 38.9}, "ωB97M-V in C-PCM against ωB97M-V": {"on_each_member's_sign": {"agree": 5, "disagree": 0}, "on_each_pair's_order": {"agree": 7, "disagree": 2, "too_close_to_tell": 1}, "mean_difference": 5.58, "mean_absolute_difference_as_percent_of_the_mean_size": 16.1, "mean_absolute_difference_in_changes_between_members_as_percent_of_their_mean_size": 57.7}, "CCSD(T) against ωB97M-V": {"on_each_member's_sign": {"agree": 3, "disagree": 0}, "on_each_pair's_order": {"agree": 3, "disagree": 0}, "mean_difference": 5.8, "mean_absolute_difference_as_percent_of_the_mean_size": 7.9, "mean_absolute_difference_in_changes_between_members_as_percent_of_their_mean_size": 18.7}}}]}